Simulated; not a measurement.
{"property": "local vibrational modes of a defect", "host": "4H-SiC", "formula": "SiC", "defect": "N on a site of C paired with a vacancy of C", "symbol": "N_C–v_C", "charge": "-1", "space_group_of_the_host": "P6_3mc", "series": ["Local modes of N on a site of C paired with another defect, in 4H-SiC", "Local modes of N_C–v_C in 4H-SiC, by charge", "Local modes of N_C–v_C(-1) across hosts"], "method": "Every value is calculated by DFT, and not measured, in the plane-wave PAW program VASP 6.6.1, and is in the meta-GGA r²SCAN unless it's under another method's name. The cell has 96 sites, on the lattice of r²SCAN in our DFT code, with one mean-value k-point, a cutoff of 500 eV and the PAW files C_GW_new, N_GW_new and Si. Its charge has a uniform background, and its forces no correction for that. Each run began with a rough one in PBEsol, from neutral atoms, whose mismatch in charge can set off a BRMIX warning there. The form and spin that it starts from were the lowest at this charge in HSE06, in a search of many sites, shapes and spins in our DFT code, on an earlier build, in which this charge is stable for some Fermi levels. That leaves out states whose carrier spreads into the host's bands. Such a search misses a lower form in about 4% of cases. r²SCAN relaxed that start, and moved the light atom (N#1) by ±0.02 Å along three axes. The other force constants began as the perfect supercell's in r²SCAN, with guessed springs for new bonds. Those that a local mode needs were then calculated, by further moves along it, until at least 95% of it lay along calculated moves. That analysis is by our own code. To compare methods, the screened hybrid HSE06 and the GGAs PBEsol and RPBE were each set to relax the defect in that cell, and to move one light atom there along its stiffest axis. All keep that one lattice. Each method's own would change its values. There is no dispersion term, spin–orbit coupling, temperature or zero-point expansion of the lattice.", "lab_check": "For modes of heavier atoms, r²SCAN passed a check against 45 measured lines in semiconductors, with none in an oxide. It found no mode for one. Its harmonic values of the rest were 2.0% off on average and 9% at worst, and its changes between defects in one host were 8% off, with the right sign in 269 of the 270 that were over 3%. HSE06 was about 2% off, and PBEsol and RPBE 3 to 4% too low. Over both H and heavier atoms, 45 isotope shifts were 4.6% off. Most of the measured lines were read in abstracts, reviews and tables, and no mode in a gap of the host's bands was among them.", "known_error": "In 95 defects in oxides, nitrides and other crystals with wide gaps, a cell of about twice this size changed local modes by 0.5% on average and 2.6% at most, but for one that relaxed otherwise. A 2×2×2 k-mesh changed those of about 120 defects by 0.2% on average and 3% at most. Harder PAW files at 950 eV changed 115 defects' modes by 0.5% on average and 7% at most. Moving every atom changed three defects' by at most 0.2%. A mode near a band's edge can count as local in one cell and not in another, and one can be missed if it's weakly localised, above all in a gap, or if it lies mostly on a displaced neighbour. Under 1,000 cm⁻¹ HSE06's values, which come from its forces, are now and then rough. ", "definitions": "A local mode here lies outside the perfect crystal's phonon bands (over 1% above their top, or in a gap and 2.5% clear of them), and has at least 30% of its kinetic energy on the light atoms and their neighbours. The defect's other atoms may have modes of their own, which are given apart, and only where they were calculated and lie over 2% above the bands. The point group is that of the atoms within about 3 Å of the defect, to 0.05 Å. Modes that it makes degenerate are given as one, at their mean, since the cell's shape and its k-points can split them, and can lower the point group too. Wavenumbers are harmonic unless they're called anharmonic, and are for each element's commonest isotope. Whether a mode shows in infrared absorption or Raman scattering isn't calculated. A light atom's force constants and own wavenumbers are with every other atom held, along its three principal axes, and aren't lines of a spectrum. Its quartiles are those of the wavenumbers among which its kinetic energy along that axis is shared once all atoms move. Inside the host's bands these are rough, since they rest mostly on the perfect crystal's force constants, and are no sharp lines. A small v is a vacancy.", "structure_in_r²SCAN": {"shape": "One N lies on a 4-fold site of C, with 3 Si at 1.79 to 1.80 Å. A 4-fold site of C is empty, 3.24 Å from the N. Of the host's other atoms, these have drawn together: Si–Si from 3.08 to 2.42 Å, Si–Si from 3.08 to 2.32 Å and Si–Si from 3.08 to 2.44 Å.", "point_group": "Cs", "atoms_Å": {"N#1": "0.000 0.000 0.000", "Si#2": "1.507 0.865 0.447", "Si#3": "-0.008 -1.745 0.416", "Si#4": "-1.520 0.863 0.427", "Si#5": "0.610 0.356 -2.536"}, "largest_force_left_eV/Å": 0.005}, "electrons_in_r²SCAN": {"net_spin_μB": 0, "least_gap_within_one_spin_at_the_k_point_eV": 1.65, "energies_of_other_net_spins_above_it_unrelaxed_eV": {"2 μB": 1.35}}, "top_of_the_host's_phonon_bands_in_r²SCAN": "956 cm⁻¹, from the force constants of a perfect cell of 160 sites. Those lack the long-range field of the longest longitudinal optical waves, which may lie higher, or in a gap. Without that field a gap among the optical bands can also close, and a mode in it then isn't listed.", "local_modes": "In r²SCAN none was found about N#1, whose motion is shared among the host's own modes, or only weakly localised.", "light_atoms_in_r²SCAN": [{"atom": "N#1", "neighbours_Å": {"Si#2": 1.794, "Si#3": 1.794, "Si#4": 1.799}, "principal_axes": [{"axis": "-0.33 -0.94 -0.04", "force_constant_eV/Å²": 26.6, "own_wavenumber_cm⁻¹": 718, "quartiles_cm⁻¹": [740, 750, 790]}, {"axis": "-0.94 0.33 -0.04", "force_constant_eV/Å²": 26.0, "own_wavenumber_cm⁻¹": 711, "quartiles_cm⁻¹": [740, 750, 790]}, {"axis": "-0.05 -0.02 1.00", "force_constant_eV/Å²": 10.6, "own_wavenumber_cm⁻¹": 454, "quartiles_cm⁻¹": [380, 450, 510]}]}], "own_wavenumber_of_N#1_along_its_stiffest_axis": {"by_method_cm⁻¹": {"r²SCAN": 718, "HSE06": 726, "PBEsol": 698, "RPBE": 699}, "methods'_range_as_%_of_their_mean": 4.0}, "bonds_by_method_Å": {"mean from N#1 to Si#2, Si#3 and Si#4": {"r²SCAN": 1.796, "HSE06": 1.794, "PBEsol": 1.805, "RPBE": 1.807}}, "host_crystal": {"primitive_cell_Å": ["3.0779 0.0000 0.0000", "-1.5390 2.6655 0.0000", "0.0000 0.0000 10.0772"], "supercell_matrices": {"96 sites": [[4, 2, 0], [-2, 2, 0], [1, 2, 1]]}}, "run_times": ["r²SCAN relaxation, force constants and local modes, in VASP, in the small cell (95 atoms): 594 s on 16 vCPUs (AMD EPYC).", "HSE06 relaxation and displacements, in VASP, in the small cell (95 atoms): 635 s on 32 vCPUs (AMD EPYC).", "PBEsol relaxation and displacements, in VASP, in the small cell (95 atoms): 226 s on 16 vCPUs (AMD EPYC).", "RPBE relaxation and displacements, in VASP, in the small cell (95 atoms): 296 s on 16 vCPUs (AMD EPYC).", "r²SCAN single point at another spin, in VASP, in the small cell (95 atoms): 143 s on 16 vCPUs (AMD EPYC)."]}